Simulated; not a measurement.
{"formula": "Mn3Al9Ge", "space_group": "P6_3/mmc", "property": "orbital make-up of the electronic states", "method": {"name": "r²SCAN, with Löwdin's projections of the states", "program": "our DFT code", "known_error": "In our tests on 61 crystals, our DFT code and VASP agreed within 0.05 eV on a centre and 1 point on a share nine times in ten, but another choice of orbitals often changes a share by 10 to 60% of itself, and typically moves a centre by 0.1 eV, or by 0.3 for an early metal's d and 0.7 for a metal's p."}, "notes": ["Our DFT code projects the states on free atoms' orbitals, made orthogonal by Löwdin's method, and our own script averages over energy, so counts and shares are approximate.", "A shell's centre is the mean energy of the middle 80% of its filled states, over all its element's atoms, and its marks are the means around their 10% and 90% points. Its count includes its share of the bonds, so a formally empty shell has one too.", "Energies are from the Fermi level, and states are counted down to −12 eV, or −17 for Al 3p, Ge 4s and Ge 4p. A shell may have gaps between its marks, so its centre is a mean and needn't be a level. Weight in a distant band can pull a mark far out, and the centre too.", "Densities of states are of both spins, and are converged to about 5%, except beside narrow peaks and in dips. Those at the Fermi level are averaged over about 0.1 eV, so beside a steep edge they take in its tail.", "The rest of the states lies in shells that aren't named, such as most elements' outer s, or in no orbital, as between the atoms. Most metals' empty p shells aren't projected on, so their neighbours' counts and shares take in part of that weight.", "The remaining notes are on the crystal's structure and ground state.", "r²SCAN can give a metal moments that are too large, or that the real one lacks, and can choose the wrong order."], "caution": "The crystal's structure or ground state is in some doubt; see the notes after the results.", "structure": {"cell": {"a": 7.532, "c": 7.771}, "sites": [["Mn", "6h", 0.1186, 0.2372, 0.25], ["Al", "6h", 0.4587, 0.9174, 0.25], ["Al", "12k", 0.2051, 0.4102, 0.562], ["Ge", "2a", 0, 0, 0]], "relaxed_in": "r²SCAN", "starting_structure": "a guess, made by putting other elements into another crystal's structure, and relaxing or resizing it with learned potentials"}, "values": {"filled_shells": {"Mn 3d": {"electrons_per_atom": 6.1, "centre_eV": -2.21, "lower_mark_eV": -4.4, "upper_mark_eV": -0.7}, "Al 3p": {"electrons_per_atom": 2.2, "centre_eV": -4.26, "lower_mark_eV": -8.8, "upper_mark_eV": -1.0}, "Ge 4s": {"electrons_per_atom": 1.3, "centre_eV": -10.03, "lower_mark_eV": -12.2, "upper_mark_eV": -4.4}, "Ge 4p": {"electrons_per_atom": 3.0, "centre_eV": -4.92, "lower_mark_eV": -8.2, "upper_mark_eV": -1.7}}, "states_at_the_fermi_level_per_eV_per_atom": 0.5, "mean_states_per_eV_per_atom_in_ranges_from_the_fermi_level": {"−1.5 to 0 eV": 0.53, "−0.3 to 0 eV": 0.37, "0 to 0.3 eV": 0.41, "0 to 1.5 eV": 0.46}, "shares_at_the_fermi_level_percent": {"Mn 3d": 48, "Al 3p": 32, "Ge 4p": 5, "the rest": 14}, "states_at_the_fermi_level_per_eV_per_atom_of_its_element": {"Mn 3d": 1.03, "Al 3p": 0.23, "Ge 4s": 0.021, "Ge 4p": 0.32}}, "ground_state": {"method": "r²SCAN", "program": "our DFT code", "energy_above_hull_meV_per_atom": 33, "magnetic_order": "antiferromagnetic", "kind_of_order_is_decided_in_this_method": false}, "notes_on_the_results": {"notes": ["Within 1.5 eV of the Fermi level the density of states, per eV and atom and averaged over about 0.1 eV, is highest (0.77) at −1.20 eV. Within 1.5 eV of the Fermi level it is lowest (0.25) at +0.60 eV.", "The remaining notes are on the crystal's structure and ground state.", "The magnetic order is undecided, since the lowest states are too close to rank with confidence."]}, "run_times": {"this_property": ["Our DFT code, r²SCAN single point with density of states (26 atoms, 180 k-points, 900-point k-mesh for the density of states, spin-polarised): 1.7 min on 16 vCPUs (AMD EPYC)."]}}